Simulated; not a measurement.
{"formula": "Zr5Al3S", "space_group": "P6_3/mcm", "property": "magnetic ground state among collinear orders", "method": {"name": "r²SCAN", "program": "dft", "known_error": "On metals with no moment on V to Ni or in an f shell in our tests, it told rightly whether a magnet has a net moment or is an antiferromagnet in 4 of 7, gave moments to 7 of 18 that have no magnetic order, and made weak magnets' moments several times too large. Its competing phases and elements may have used any of our builds. Put on one zero, their energies agreed within 0.13 meV per atom in nine of ten, but about one magnetic run in fifty ended in another state."}, "notes": ["The moments are spins alone, and a site's is that within a sphere whose radius is about 0.4 of its atom's shortest bond.", "A label such as Zr1 counts that element's sites, in the structure's order.", "The polarisation is averaged over about 0.1 eV."], "caution": "Some of these results are doubtful; see the notes after them.", "structure": {"cell": {"a": 8.302, "c": 5.976}, "sites": [["Zr", "4d", "1/3", "2/3", 0], ["Zr", "6g", 0.2519, 0, 0.25], ["Al", "6g", 0.6005, 0, 0.25], ["S", "2b", 0, 0, 0]], "relaxed_in": "r²SCAN", "starting_structure": "a guess, made by putting other elements into another crystal's structure, and relaxing or resizing it with learned potentials"}, "values": {"magnetic_order": "ferromagnetic", "kind_of_order_is_decided_in_this_method": false, "net_moment_μB_per_formula_unit": 0.23, "magnetisation_T": 0.015, "site_moments_μB": {"Zr1": 0.08}, "spin_polarisation_at_fermi_level_percent": 4, "list_of_orders": [{"order": "parallel spins", "energy_meV_per_magnetic_atom": -1.9}, {"order": "no moments", "energy_meV_per_magnetic_atom": 0}]}, "ground_state": {"method": "r²SCAN", "program": "dft", "energy_above_hull_meV_per_atom": 19}, "notes_on_the_results": {"notes": ["By their coarse meshes of k-points, the list's energies can be several meV off.", "The magnetic order is undecided, since the lowest states are too close to rank with confidence. The values are for one of them. DFT often gives a metal weak moments that the real one lacks, so this one's may not be real.", "No state is clearly lower than this one, of those found from eight collinear starts. The list's distances and energies, per magnetic atom, are from rougher runs with fewer k-points, on the structure relaxed from parallel spins. With the full k-points, and relaxed only where that promised a gain, the best other state lies 0.7 meV per magnetic atom higher. One rougher run, whose opposed spins are slight within the atomic spheres, ended 1.0 meV per magnetic atom above parallel spins, and isn't counted among the other states. The atoms that count as magnetic here are 2/5 of the Zr."]}}